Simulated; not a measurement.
{"series": "Thermal ALD on Mo(321) with SiH4", "what_changes": "the metal's precursor", "about": "These values are gathered from the members' own records, and the series may have further members that aren't given here. A pair of members is compared in the methods that have both. The methods disagree on it if two put it in opposite orders, each by more than any stated margin, and it's otherwise too close to tell if one is within that margin. Signs are counted likewise. A percentage is null where the mean size is within the margin. Agreement between methods doesn't show that they're right.", "quantities": [{"quantity": "the lowest temperature at which the film grows, limited or not, in K", "methods_and_checks": ["Our own mean-field simulations of thermal ALD on one face of the film, every 25 °C from 50 to 650 °C, with rate constants from plane-wave DFT: rev-vdW-DF2's structures and vibrations, and each functional's single points. Doses are 10 Pa of the precursor for 2 s and 100 Pa of each co-reactant for 10 s. optB88-vdW is close kin to rev-vdW-DF2, and RPBE has no dispersion, which can give a molecule a false barrier to landing. The model has only the film's own surface and buries free carbon only where a quantity says so, so it can miss the decomposition that ends a real window. It assumes that by-products never return, so that an uphill cycle can run, that a dose of Si or B limits itself, and that just one layer of a compound film can react in a cycle, and mixes freely. It also assumes that H and a co-reactant's own species don't crowd the precursor's, though in DFT's layers they do. Many windows rest on that, so a note gives rev-vdW-DF2's value with shared crowding where it differs. Each cycle has its own list of steps, whose choice can change a carbon-bearing precursor's growth hundreds of times, and decide whether there is any. A full layer can jam, since a step's products need their whole size in it, which can give a false lack of growth. Growth can be very sensitive to those sizes: making one residue 7% smaller cut one cycle's a hundredfold, and giving fragments that differ only in H their own sizes, in place of one, moved some onsets by over 200 K, in several functionals alike. Growth counts as the film's where it's near its composition, the precursor doesn't go on depositing with its residues, and no one foreign solid stays favoured, with over one atom a nm² of its foreign elements on the face, through all the doses (in unlimited growth, the precursor's) of the last cycle, or of most of the last ones where they swing. One usually is after some dose, so a real film may be impure. Growth doesn't count as self-limited where a longer dose of the precursor, or of a co-reactant with Al or Zn, was found to raise the deposit steeply, to several layers. All four functionals put every checked deposition from a halide, a carbonyl or RuO4 too far uphill, by about half of its enthalpy's mean size, so a lack of growth, or etching, may be false even where they agree. This model missed our pass mark against published processes (70% of each outcome right, and temperatures within 50 K, better than guessing their median and 75% in order). So did an earlier version, whose cases guided its changes. It ran at its own doses, on flat faces, and is fitted to no case, but wasn't built blind to any. Growth counted, self-limited or not, at any temperature that the paper tried, unless one foreign solid stayed favoured. The figures are rev-vdW-DF2's. Its new cases are too few for a pass. Of 6 processes that grew the metal, it grew it in 3, but all of those are just old cases with one more dose. In 6 that grew an oxide or a nitride, it grew no metal, but nothing else either. For 7 precursors, its temperatures of decomposition were a mean 219 K from the published ones (42% of the absolute temperature; +162 K with its sign), or 120 K (23%; +40 K) if their carbon can become graphite, against 85 K for guessing their median. Many of the published ones are only upper bounds, and one is disputed. On the old cases, which are no test of the changes, it grew the metal in 19 of the 24 that did (RPBE in 4, and rev-vdW-DF2 in 2 if every adsorbate crowds every other), and wrongly in 3 of the 11 that didn't. It was off by 78 K (16%; +58 K) in 18 lowest reported temperatures of growth, against 47 K for guessing, and by 267 K (50%; +255 K) in 8 of decomposition, or 126 K (24%; +37 K) with graphite, against 86 K. Temperatures outside 50 to 650 °C count as those ends, and without graphite 9 of the 15 precursors didn't decompose below 650 °C. Most of the processes that grew the metal burn the ligands of Ru, Rh or Ir, and none confirms the model's growth from a chloride, or of a silicide or an aluminide. The model also missed our pass mark on published processes for Co, Cu, Ni, Pt, W and four nitrides, with no silicide or aluminide among them. They were listed beforehand, but the model was then changed after runs on closely related cycles, and a few weren't calculated. In rev-vdW-DF2 it grew the metal in 13 of 15 that did (7 if every adsorbate crowds every other, and 4 in RPBE), though two of those were only a Cu precursor's own decomposition. The count stayed at 13 until more of nitrogen's steps were added, which made it 14, but that came after these results had been seen, so the gain is no test. It grew the metal in just 2 of 12 more that had been set aside as poorer tests. It grew a conducting nitride in 2 of 10 that did, and only from 450 °C. Of 28 that gave an oxide, another nitride or nothing, it wrongly grew the conductor in 11 (4 with that crowding), and nothing in 14. With O₂ or O₃ as the only co-reactant, all 12 processes of Co, Cu, Ni and W really gave oxides, but it gave the metal in 7. It was off by a mean 122 K (23% of the absolute temperature; +89 K with its sign) in 11 lowest reported temperatures of growth, most of all on the nitrides, against 79 K for guessing their median. In 11 temperatures of decomposition, many only bounds and none on Cu or Ni, it was off by 264 K (51%; +264 K), or 135 K (26%; +84 K) with graphite, against 66 K. Those figures count as 650 °C the 2 that didn't grow below that, and the 7 that didn't decompose (1 with graphite)."], "members": [{"member": "Mo((CH3)3CN)2(N(CH3)2)2", "note": "None up to 923 K in rev-vdW-DF2, r²SCAN+rVV10, optB88-vdW and RPBE. In the model all sites are alike, and each fragment and top has the best place that was found, so on this face every site can act as the step's edge, and the terraces have no paths of their own. The precursor's carbon has no sink in the model's main runs, so any that stays shuts the face, and limits the growth by assumption. A lack of deposition by the precursor alone, or a window's upper end, is therefore no sign that it's stable. In the other limit, if its carbon can also become graphite with no barrier, which may be too easy, the precursor alone first goes on depositing at 325 °C in rev-vdW-DF2. Only bare C atoms and chains become graphite, so any other fragments can jam the face, and delay that by over 100 K. Near or below the simulated amounts of C*, DFT's layers rebuild the face or react, so their saturation is unsure, and a real face may go on reacting."}, {"member": "Mo(N(CH3)2)4", "note": "None up to 923 K in rev-vdW-DF2, r²SCAN+rVV10, optB88-vdW and RPBE. In the model all sites are alike, and each fragment and top has the best place that was found, so on this face every site can act as the step's edge, and the terraces have no paths of their own. The precursor's carbon has no sink in the model's main runs, so any that stays shuts the face, and limits the growth by assumption. A lack of deposition by the precursor alone, or a window's upper end, is therefore no sign that it's stable. In the other limit, if its carbon can also become graphite with no barrier, which may be too easy, the precursor alone first goes on depositing at 300 °C in rev-vdW-DF2. Only bare C atoms and chains become graphite, so any other fragments can jam the face, and delay that by over 100 K. Near or below the simulated amounts of C*, DFT's layers rebuild the face or react, so their saturation is unsure, and a real face may go on reacting."}, {"member": "MoCl4", "note": "With shared crowding, 398 K. The cycles already deposit from 323 K in rev-vdW-DF2 (solid MoSi2), 323 K in r²SCAN+rVV10 (solid MoSi2), 323 K in optB88-vdW (solid MoSi2) and 323 K in RPBE (solid Mo3Si), and only the favouring of that solid keeps this from counting. How much of it would form wasn't calculated. The model keeps such atoms on top, for another dose to remove, so a real film may be less pure, or that solid. In the model all sites are alike, and each fragment and top has the best place that was found, so on this face every site can act as the step's edge, and the terraces have no paths of their own. That rate is an upper bound, and the pressure can be several powers of ten off, so any etching, onset or end of growth there is unsure.", "rev-vdW-DF2": 573.0, "r²SCAN+rVV10": 698.0, "optB88-vdW": 523.0, "RPBE": 548.0}, {"member": "MoCl5", "note": "With shared crowding, 573 K. The cycles already deposit from 348 K in optB88-vdW (solid Mo3Si), and only the favouring of that solid keeps this from counting. How much of it would form wasn't calculated. At 300 °C rev-vdW-DF2 favours solid MoCl2 after MoCl5, by 0.43 eV an atom; and MoSi2 after SiH4, by 1.07 eV an atom. The model keeps such atoms on top, for another dose to remove, so a real film may be less pure, or that solid. In the model all sites are alike, and each fragment and top has the best place that was found, so on this face every site can act as the step's edge, and the terraces have no paths of their own. MoCl4 leaves as fast as its vapour pressure in the model allows at 75 °C in optB88-vdW. That rate is an upper bound, and the pressure can be several powers of ten off, so any etching, onset or end of growth there is unsure.", "rev-vdW-DF2": 473.0, "r²SCAN+rVV10": 523.0, "optB88-vdW": 473.0, "RPBE": 398.0}, {"member": "MoF6", "note": "Perhaps lower in rev-vdW-DF2, optB88-vdW and RPBE. With shared crowding, 723 K. The cycles already deposit from 323 K in r²SCAN+rVV10 (solid Mo5Si3), and only the favouring of that solid keeps this from counting. How much of it would form wasn't calculated. At 225 °C rev-vdW-DF2 favours solid MoF3 after MoF6, by 0.09 eV an atom; and MoSi2 after SiH4, by 1.07 eV an atom. The model keeps such atoms on top, for another dose to remove, so a real film may be less pure, or that solid. In the model all sites are alike, and each fragment and top has the best place that was found, so on this face every site can act as the step's edge, and the terraces have no paths of their own. MoF4 or MoF5 leaves as fast as its vapour pressure in the model allows at 50 to 75 and 200 °C in r²SCAN+rVV10; 50 °C in optB88-vdW. That rate is an upper bound, and the pressure can be several powers of ten off, so any etching, onset or end of growth there is unsure. Up to 400 °C the film is etched as MoF4 in only some functionals (400 °C in RPBE), so that may be their error.", "rev-vdW-DF2": 323.0, "r²SCAN+rVV10": 348.0, "optB88-vdW": 323.0, "RPBE": 323.0}, {"member": "MoO2(acac)2", "note": "None up to 923 K in rev-vdW-DF2, r²SCAN+rVV10, optB88-vdW and RPBE. In the model all sites are alike, and each fragment and top has the best place that was found, so on this face every site can act as the step's edge, and the terraces have no paths of their own. As the precursor lands, a ligand already lets go of much of its hold on the metal, so its binding includes that, and its first barriers aren't those of the whole molecule. Whether a search finds such a form is partly chance, and can make similar precursors' binding differ by over 2 eV. The precursor's carbon has no sink in the model's main runs, so any that stays shuts the face, and limits the growth by assumption. A lack of deposition by the precursor alone, or a window's upper end, is therefore no sign that it's stable. In the other limit, if its carbon can also become graphite with no barrier, which may be too easy, the precursor alone first goes on depositing at 500 °C in rev-vdW-DF2. Only bare C atoms and chains become graphite, so any other fragments can jam the face, and delay that by over 100 K. Near or below the simulated amounts of C*, DFT's layers rebuild the face or react, so their saturation is unsure, and a real face may go on reacting."}, {"member": "MoO2Br2", "note": "None up to 923 K in rev-vdW-DF2, r²SCAN+rVV10 and optB88-vdW. The cycles already deposit from 848 K in rev-vdW-DF2 (solid SiO2), 873 K in optB88-vdW (solid SiO2) and 723 K in RPBE (solid SiO2), and only the favouring of that solid keeps this from counting. How much of it would form wasn't calculated. In the model all sites are alike, and each fragment and top has the best place that was found, so on this face every site can act as the step's edge, and the terraces have no paths of their own. MoO3 or SiO leaves as fast as its vapour pressure in the model allows at 550 to 650 °C in rev-vdW-DF2; 550 to 650 °C in optB88-vdW; 425 to 525 °C in RPBE. That rate is an upper bound, and the pressure can be several powers of ten off, so any etching, onset or end of growth there is unsure. In rev-vdW-DF2 at 100 °C the cycles leave over 1.5 units of adsorbed oxide on each nm². It's crowded by its footprint, a rough rule on which the growth can depend strongly. Near or below the simulated amounts of O*, DFT's layers rebuild the face or react, so their saturation is unsure, and a real face may go on reacting.", "RPBE": 798.0}, {"member": "MoO2Cl2", "note": "None up to 923 K in rev-vdW-DF2, r²SCAN+rVV10 and optB88-vdW. The cycles already deposit from 848 K in rev-vdW-DF2 (solid SiO2), 873 K in optB88-vdW (solid SiO2) and 723 K in RPBE (solid SiO2), and only the favouring of that solid keeps this from counting. How much of it would form wasn't calculated. In the model all sites are alike, and each fragment and top has the best place that was found, so on this face every site can act as the step's edge, and the terraces have no paths of their own. MoO3 or SiO leaves as fast as its vapour pressure in the model allows at 550 to 650 °C in rev-vdW-DF2; 550 to 650 °C in optB88-vdW; 425 to 525 °C in RPBE. That rate is an upper bound, and the pressure can be several powers of ten off, so any etching, onset or end of growth there is unsure. In rev-vdW-DF2 at 50 to 75 and 175 to 225 °C the cycles leave over 1.5 units of adsorbed oxide on each nm². It's crowded by its footprint, a rough rule on which the growth can depend strongly. Near or below the simulated amounts of O*, DFT's layers rebuild the face or react, so their saturation is unsure, and a real face may go on reacting.", "RPBE": 798.0}, {"member": "MoO2I2", "note": "None up to 923 K in rev-vdW-DF2, r²SCAN+rVV10 and optB88-vdW. The cycles already deposit from 848 K in rev-vdW-DF2 (solid SiO2), 873 K in optB88-vdW (solid SiO2) and 723 K in RPBE (solid SiO2), and only the favouring of that solid keeps this from counting. How much of it would form wasn't calculated. In the model all sites are alike, and each fragment and top has the best place that was found, so on this face every site can act as the step's edge, and the terraces have no paths of their own. MoO3 or SiO leaves as fast as its vapour pressure in the model allows at 550 to 650 °C in rev-vdW-DF2; 550 to 650 °C in optB88-vdW; 425 to 525 °C in RPBE. That rate is an upper bound, and the pressure can be several powers of ten off, so any etching, onset or end of growth there is unsure. In rev-vdW-DF2 MoO2I2's dose is over 10,000 times its vapour pressure at 50 to 75 °C, so it would probably just condense there. The model doesn't let it, so any growth there may be false. Near or below the simulated amounts of O*, DFT's layers rebuild the face or react, so their saturation is unsure, and a real face may go on reacting.", "RPBE": 798.0}, {"member": "MoOCl4", "note": "None up to 923 K in rev-vdW-DF2, r²SCAN+rVV10, optB88-vdW and RPBE. The cycles already deposit from 323 K in optB88-vdW (solid SiO2) and 448 K in RPBE (solid SiO2), and only the favouring of that solid keeps this from counting. How much of it would form wasn't calculated. In the model all sites are alike, and each fragment and top has the best place that was found, so on this face every site can act as the step's edge, and the terraces have no paths of their own. MoO3 or MoOCl3 or SiO leaves as fast as its vapour pressure in the model allows at 550 to 650 °C in rev-vdW-DF2; 50 and 550 to 650 °C in optB88-vdW; 300 and 425 to 500 °C in RPBE. That rate is an upper bound, and the pressure can be several powers of ten off, so any etching, onset or end of growth there is unsure. At 275 to 300 °C in RPBE the cycles don't settle, but swing, and their mean is given. Such swings need the model's uniform layer, and may not be real. Up to 400 °C the film is etched as MoOCl3 in only some functionals (50 to 150 and 325 to 400 °C in RPBE), so that may be their error. Near or below the simulated amounts of O*, DFT's layers rebuild the face or react, so their saturation is unsure, and a real face may go on reacting."}], "agreement": {"margin": 25.0, "all methods but RPBE": {"on_each_member's_sign": {"agree": 3, "disagree": 0}, "on_each_pair's_order": {"agree": 3, "disagree": 0}}, "all methods": {"on_each_member's_sign": {"agree": 3, "disagree": 0}, "on_each_pair's_order": {"agree": 3, "disagree": 0}}, "r²SCAN+rVV10 against rev-vdW-DF2": {"on_each_member's_sign": {"agree": 3, "disagree": 0}, "on_each_pair's_order": {"agree": 3, "disagree": 0}, "mean_difference": 66.7, "mean_absolute_difference_as_percent_of_the_mean_size": 14.6, "mean_absolute_difference_in_changes_between_members_as_percent_of_their_mean_size": 40.0}, "optB88-vdW against rev-vdW-DF2": {"on_each_member's_sign": {"agree": 3, "disagree": 0}, "on_each_pair's_order": {"agree": 3, "disagree": 0}, "mean_difference": -16.7, "mean_absolute_difference_as_percent_of_the_mean_size": 3.7, "mean_absolute_difference_in_changes_between_members_as_percent_of_their_mean_size": 20.0}, "RPBE against rev-vdW-DF2": {"on_each_member's_sign": {"agree": 3, "disagree": 0}, "on_each_pair's_order": {"agree": 3, "disagree": 0}, "mean_difference": -33.3, "mean_absolute_difference_as_percent_of_the_mean_size": 7.3, "mean_absolute_difference_in_changes_between_members_as_percent_of_their_mean_size": 30.0}}}, {"quantity": "the lowest temperature at which one dose of the precursor by itself leaves a C atom a nm² in broken ligands, in K", "methods_and_checks": ["Our own mean-field simulations of thermal ALD on one face of the film, every 25 °C from 50 to 650 °C, with rate constants from plane-wave DFT: rev-vdW-DF2's structures and vibrations, and each functional's single points. Doses are 10 Pa of the precursor for 2 s and 100 Pa of each co-reactant for 10 s. optB88-vdW is close kin to rev-vdW-DF2, and RPBE has no dispersion, which can give a molecule a false barrier to landing. The model has only the film's own surface and buries free carbon only where a quantity says so, so it can miss the decomposition that ends a real window. It assumes that by-products never return, so that an uphill cycle can run, that a dose of Si or B limits itself, and that just one layer of a compound film can react in a cycle, and mixes freely. It also assumes that H and a co-reactant's own species don't crowd the precursor's, though in DFT's layers they do. Many windows rest on that, so a note gives rev-vdW-DF2's value with shared crowding where it differs. Each cycle has its own list of steps, whose choice can change a carbon-bearing precursor's growth hundreds of times, and decide whether there is any. A full layer can jam, since a step's products need their whole size in it, which can give a false lack of growth. Growth can be very sensitive to those sizes: making one residue 7% smaller cut one cycle's a hundredfold, and giving fragments that differ only in H their own sizes, in place of one, moved some onsets by over 200 K, in several functionals alike. Growth counts as the film's where it's near its composition, the precursor doesn't go on depositing with its residues, and no one foreign solid stays favoured, with over one atom a nm² of its foreign elements on the face, through all the doses (in unlimited growth, the precursor's) of the last cycle, or of most of the last ones where they swing. One usually is after some dose, so a real film may be impure. Growth doesn't count as self-limited where a longer dose of the precursor, or of a co-reactant with Al or Zn, was found to raise the deposit steeply, to several layers. All four functionals put every checked deposition from a halide, a carbonyl or RuO4 too far uphill, by about half of its enthalpy's mean size, so a lack of growth, or etching, may be false even where they agree. This model missed our pass mark against published processes (70% of each outcome right, and temperatures within 50 K, better than guessing their median and 75% in order). So did an earlier version, whose cases guided its changes. It ran at its own doses, on flat faces, and is fitted to no case, but wasn't built blind to any. Growth counted, self-limited or not, at any temperature that the paper tried, unless one foreign solid stayed favoured. The figures are rev-vdW-DF2's. Its new cases are too few for a pass. Of 6 processes that grew the metal, it grew it in 3, but all of those are just old cases with one more dose. In 6 that grew an oxide or a nitride, it grew no metal, but nothing else either. For 7 precursors, its temperatures of decomposition were a mean 219 K from the published ones (42% of the absolute temperature; +162 K with its sign), or 120 K (23%; +40 K) if their carbon can become graphite, against 85 K for guessing their median. Many of the published ones are only upper bounds, and one is disputed. On the old cases, which are no test of the changes, it grew the metal in 19 of the 24 that did (RPBE in 4, and rev-vdW-DF2 in 2 if every adsorbate crowds every other), and wrongly in 3 of the 11 that didn't. It was off by 78 K (16%; +58 K) in 18 lowest reported temperatures of growth, against 47 K for guessing, and by 267 K (50%; +255 K) in 8 of decomposition, or 126 K (24%; +37 K) with graphite, against 86 K. Temperatures outside 50 to 650 °C count as those ends, and without graphite 9 of the 15 precursors didn't decompose below 650 °C. Most of the processes that grew the metal burn the ligands of Ru, Rh or Ir, and none confirms the model's growth from a chloride, or of a silicide or an aluminide. The model also missed our pass mark on published processes for Co, Cu, Ni, Pt, W and four nitrides, with no silicide or aluminide among them. They were listed beforehand, but the model was then changed after runs on closely related cycles, and a few weren't calculated. In rev-vdW-DF2 it grew the metal in 13 of 15 that did (7 if every adsorbate crowds every other, and 4 in RPBE), though two of those were only a Cu precursor's own decomposition. The count stayed at 13 until more of nitrogen's steps were added, which made it 14, but that came after these results had been seen, so the gain is no test. It grew the metal in just 2 of 12 more that had been set aside as poorer tests. It grew a conducting nitride in 2 of 10 that did, and only from 450 °C. Of 28 that gave an oxide, another nitride or nothing, it wrongly grew the conductor in 11 (4 with that crowding), and nothing in 14. With O₂ or O₃ as the only co-reactant, all 12 processes of Co, Cu, Ni and W really gave oxides, but it gave the metal in 7. It was off by a mean 122 K (23% of the absolute temperature; +89 K with its sign) in 11 lowest reported temperatures of growth, most of all on the nitrides, against 79 K for guessing their median. In 11 temperatures of decomposition, many only bounds and none on Cu or Ni, it was off by 264 K (51%; +264 K), or 135 K (26%; +84 K) with graphite, against 66 K. Those figures count as 650 °C the 2 that didn't grow below that, and the 7 that didn't decompose (1 with graphite)."], "members": [{"member": "Mo((CH3)3CN)2(N(CH3)2)2", "note": "Perhaps lower in rev-vdW-DF2, r²SCAN+rVV10, optB88-vdW and RPBE. In the model all sites are alike, and each fragment and top has the best place that was found, so on this face every site can act as the step's edge, and the terraces have no paths of their own. The precursor's carbon has no sink in the model's main runs, so any that stays shuts the face, and limits the growth by assumption. A lack of deposition by the precursor alone, or a window's upper end, is therefore no sign that it's stable. In the other limit, if its carbon can also become graphite with no barrier, which may be too easy, the precursor alone first goes on depositing at 325 °C in rev-vdW-DF2. Only bare C atoms and chains become graphite, so any other fragments can jam the face, and delay that by over 100 K. Near or below the simulated amounts of C*, DFT's layers rebuild the face or react, so their saturation is unsure, and a real face may go on reacting.", "rev-vdW-DF2": 323.0, "r²SCAN+rVV10": 323.0, "optB88-vdW": 323.0, "RPBE": 323.0}, {"member": "Mo(N(CH3)2)4", "note": "Perhaps lower in rev-vdW-DF2, r²SCAN+rVV10, optB88-vdW and RPBE. In the model all sites are alike, and each fragment and top has the best place that was found, so on this face every site can act as the step's edge, and the terraces have no paths of their own. The precursor's carbon has no sink in the model's main runs, so any that stays shuts the face, and limits the growth by assumption. A lack of deposition by the precursor alone, or a window's upper end, is therefore no sign that it's stable. In the other limit, if its carbon can also become graphite with no barrier, which may be too easy, the precursor alone first goes on depositing at 300 °C in rev-vdW-DF2. Only bare C atoms and chains become graphite, so any other fragments can jam the face, and delay that by over 100 K. Near or below the simulated amounts of C*, DFT's layers rebuild the face or react, so their saturation is unsure, and a real face may go on reacting.", "rev-vdW-DF2": 323.0, "r²SCAN+rVV10": 323.0, "optB88-vdW": 323.0, "RPBE": 323.0}, {"member": "MoO2(acac)2", "note": "Perhaps lower in rev-vdW-DF2, r²SCAN+rVV10, optB88-vdW and RPBE. In the model all sites are alike, and each fragment and top has the best place that was found, so on this face every site can act as the step's edge, and the terraces have no paths of their own. As the precursor lands, a ligand already lets go of much of its hold on the metal, so its binding includes that, and its first barriers aren't those of the whole molecule. Whether a search finds such a form is partly chance, and can make similar precursors' binding differ by over 2 eV. The precursor's carbon has no sink in the model's main runs, so any that stays shuts the face, and limits the growth by assumption. A lack of deposition by the precursor alone, or a window's upper end, is therefore no sign that it's stable. In the other limit, if its carbon can also become graphite with no barrier, which may be too easy, the precursor alone first goes on depositing at 500 °C in rev-vdW-DF2. Only bare C atoms and chains become graphite, so any other fragments can jam the face, and delay that by over 100 K. Near or below the simulated amounts of C*, DFT's layers rebuild the face or react, so their saturation is unsure, and a real face may go on reacting.", "rev-vdW-DF2": 323.0, "r²SCAN+rVV10": 323.0, "optB88-vdW": 323.0, "RPBE": 323.0}], "agreement": {"margin": 25.0, "all methods but RPBE": {"on_each_member's_sign": {"agree": 3, "disagree": 0}, "on_each_pair's_order": {"agree": 0, "disagree": 0, "too_close_to_tell": 3}}, "all methods": {"on_each_member's_sign": {"agree": 3, "disagree": 0}, "on_each_pair's_order": {"agree": 0, "disagree": 0, "too_close_to_tell": 3}}, "r²SCAN+rVV10 against rev-vdW-DF2": {"on_each_member's_sign": {"agree": 3, "disagree": 0}, "on_each_pair's_order": {"agree": 0, "disagree": 0, "too_close_to_tell": 3}, "mean_difference": 0.0, "mean_absolute_difference_as_percent_of_the_mean_size": 0.0, "mean_absolute_difference_in_changes_between_members_as_percent_of_their_mean_size": null}, "optB88-vdW against rev-vdW-DF2": {"on_each_member's_sign": {"agree": 3, "disagree": 0}, "on_each_pair's_order": {"agree": 0, "disagree": 0, "too_close_to_tell": 3}, "mean_difference": 0.0, "mean_absolute_difference_as_percent_of_the_mean_size": 0.0, "mean_absolute_difference_in_changes_between_members_as_percent_of_their_mean_size": null}, "RPBE against rev-vdW-DF2": {"on_each_member's_sign": {"agree": 3, "disagree": 0}, "on_each_pair's_order": {"agree": 0, "disagree": 0, "too_close_to_tell": 3}, "mean_difference": 0.0, "mean_absolute_difference_as_percent_of_the_mean_size": 0.0, "mean_absolute_difference_in_changes_between_members_as_percent_of_their_mean_size": null}}}, {"quantity": "the lowest temperature at which the precursor by itself goes on depositing if its carbon can also become graphite with no barrier, in K", "methods_and_checks": ["Our own mean-field simulations of thermal ALD on one face of the film, every 25 °C from 50 to 650 °C, with rate constants from plane-wave DFT: rev-vdW-DF2's structures and vibrations, and each functional's single points. Doses are 10 Pa of the precursor for 2 s and 100 Pa of each co-reactant for 10 s. optB88-vdW is close kin to rev-vdW-DF2, and RPBE has no dispersion, which can give a molecule a false barrier to landing. The model has only the film's own surface and buries free carbon only where a quantity says so, so it can miss the decomposition that ends a real window. It assumes that by-products never return, so that an uphill cycle can run, that a dose of Si or B limits itself, and that just one layer of a compound film can react in a cycle, and mixes freely. It also assumes that H and a co-reactant's own species don't crowd the precursor's, though in DFT's layers they do. Many windows rest on that, so a note gives rev-vdW-DF2's value with shared crowding where it differs. Each cycle has its own list of steps, whose choice can change a carbon-bearing precursor's growth hundreds of times, and decide whether there is any. A full layer can jam, since a step's products need their whole size in it, which can give a false lack of growth. Growth can be very sensitive to those sizes: making one residue 7% smaller cut one cycle's a hundredfold, and giving fragments that differ only in H their own sizes, in place of one, moved some onsets by over 200 K, in several functionals alike. Growth counts as the film's where it's near its composition, the precursor doesn't go on depositing with its residues, and no one foreign solid stays favoured, with over one atom a nm² of its foreign elements on the face, through all the doses (in unlimited growth, the precursor's) of the last cycle, or of most of the last ones where they swing. One usually is after some dose, so a real film may be impure. Growth doesn't count as self-limited where a longer dose of the precursor, or of a co-reactant with Al or Zn, was found to raise the deposit steeply, to several layers. All four functionals put every checked deposition from a halide, a carbonyl or RuO4 too far uphill, by about half of its enthalpy's mean size, so a lack of growth, or etching, may be false even where they agree. This model missed our pass mark against published processes (70% of each outcome right, and temperatures within 50 K, better than guessing their median and 75% in order). So did an earlier version, whose cases guided its changes. It ran at its own doses, on flat faces, and is fitted to no case, but wasn't built blind to any. Growth counted, self-limited or not, at any temperature that the paper tried, unless one foreign solid stayed favoured. The figures are rev-vdW-DF2's. Its new cases are too few for a pass. Of 6 processes that grew the metal, it grew it in 3, but all of those are just old cases with one more dose. In 6 that grew an oxide or a nitride, it grew no metal, but nothing else either. For 7 precursors, its temperatures of decomposition were a mean 219 K from the published ones (42% of the absolute temperature; +162 K with its sign), or 120 K (23%; +40 K) if their carbon can become graphite, against 85 K for guessing their median. Many of the published ones are only upper bounds, and one is disputed. On the old cases, which are no test of the changes, it grew the metal in 19 of the 24 that did (RPBE in 4, and rev-vdW-DF2 in 2 if every adsorbate crowds every other), and wrongly in 3 of the 11 that didn't. It was off by 78 K (16%; +58 K) in 18 lowest reported temperatures of growth, against 47 K for guessing, and by 267 K (50%; +255 K) in 8 of decomposition, or 126 K (24%; +37 K) with graphite, against 86 K. Temperatures outside 50 to 650 °C count as those ends, and without graphite 9 of the 15 precursors didn't decompose below 650 °C. Most of the processes that grew the metal burn the ligands of Ru, Rh or Ir, and none confirms the model's growth from a chloride, or of a silicide or an aluminide. The model also missed our pass mark on published processes for Co, Cu, Ni, Pt, W and four nitrides, with no silicide or aluminide among them. They were listed beforehand, but the model was then changed after runs on closely related cycles, and a few weren't calculated. In rev-vdW-DF2 it grew the metal in 13 of 15 that did (7 if every adsorbate crowds every other, and 4 in RPBE), though two of those were only a Cu precursor's own decomposition. The count stayed at 13 until more of nitrogen's steps were added, which made it 14, but that came after these results had been seen, so the gain is no test. It grew the metal in just 2 of 12 more that had been set aside as poorer tests. It grew a conducting nitride in 2 of 10 that did, and only from 450 °C. Of 28 that gave an oxide, another nitride or nothing, it wrongly grew the conductor in 11 (4 with that crowding), and nothing in 14. With O₂ or O₃ as the only co-reactant, all 12 processes of Co, Cu, Ni and W really gave oxides, but it gave the metal in 7. It was off by a mean 122 K (23% of the absolute temperature; +89 K with its sign) in 11 lowest reported temperatures of growth, most of all on the nitrides, against 79 K for guessing their median. In 11 temperatures of decomposition, many only bounds and none on Cu or Ni, it was off by 264 K (51%; +264 K), or 135 K (26%; +84 K) with graphite, against 66 K. Those figures count as 650 °C the 2 that didn't grow below that, and the 7 that didn't decompose (1 with graphite)."], "members": [{"member": "Mo((CH3)3CN)2(N(CH3)2)2", "note": "No temperature can be given in RPBE. With shared crowding, 573 K. In the model all sites are alike, and each fragment and top has the best place that was found, so on this face every site can act as the step's edge, and the terraces have no paths of their own. The precursor's carbon has no sink in the model's main runs, so any that stays shuts the face, and limits the growth by assumption. A lack of deposition by the precursor alone, or a window's upper end, is therefore no sign that it's stable. In the other limit, if its carbon can also become graphite with no barrier, which may be too easy, the precursor alone first goes on depositing at 325 °C in rev-vdW-DF2. Only bare C atoms and chains become graphite, so any other fragments can jam the face, and delay that by over 100 K. Near or below the simulated amounts of C*, DFT's layers rebuild the face or react, so their saturation is unsure, and a real face may go on reacting.", "rev-vdW-DF2": 598.0, "r²SCAN+rVV10": 598.0, "optB88-vdW": 598.0}, {"member": "Mo(N(CH3)2)4", "note": "No temperature can be given in RPBE. With shared crowding, 323 K. In the model all sites are alike, and each fragment and top has the best place that was found, so on this face every site can act as the step's edge, and the terraces have no paths of their own. The precursor's carbon has no sink in the model's main runs, so any that stays shuts the face, and limits the growth by assumption. A lack of deposition by the precursor alone, or a window's upper end, is therefore no sign that it's stable. In the other limit, if its carbon can also become graphite with no barrier, which may be too easy, the precursor alone first goes on depositing at 300 °C in rev-vdW-DF2. Only bare C atoms and chains become graphite, so any other fragments can jam the face, and delay that by over 100 K. Near or below the simulated amounts of C*, DFT's layers rebuild the face or react, so their saturation is unsure, and a real face may go on reacting.", "rev-vdW-DF2": 573.0, "r²SCAN+rVV10": 573.0, "optB88-vdW": 573.0}, {"member": "MoO2(acac)2", "note": "In the model all sites are alike, and each fragment and top has the best place that was found, so on this face every site can act as the step's edge, and the terraces have no paths of their own. As the precursor lands, a ligand already lets go of much of its hold on the metal, so its binding includes that, and its first barriers aren't those of the whole molecule. Whether a search finds such a form is partly chance, and can make similar precursors' binding differ by over 2 eV. The precursor's carbon has no sink in the model's main runs, so any that stays shuts the face, and limits the growth by assumption. A lack of deposition by the precursor alone, or a window's upper end, is therefore no sign that it's stable. In the other limit, if its carbon can also become graphite with no barrier, which may be too easy, the precursor alone first goes on depositing at 500 °C in rev-vdW-DF2. Only bare C atoms and chains become graphite, so any other fragments can jam the face, and delay that by over 100 K. Near or below the simulated amounts of C*, DFT's layers rebuild the face or react, so their saturation is unsure, and a real face may go on reacting.", "rev-vdW-DF2": 773.0, "r²SCAN+rVV10": 823.0, "optB88-vdW": 773.0, "RPBE": 698.0}], "agreement": {"margin": 25.0, "all methods but RPBE": {"on_each_member's_sign": {"agree": 3, "disagree": 0}, "on_each_pair's_order": {"agree": 2, "disagree": 0, "too_close_to_tell": 1}}, "all methods": {"on_each_member's_sign": {"agree": 3, "disagree": 0}, "on_each_pair's_order": {"agree": 2, "disagree": 0, "too_close_to_tell": 1}}, "r²SCAN+rVV10 against rev-vdW-DF2": {"on_each_member's_sign": {"agree": 3, "disagree": 0}, "on_each_pair's_order": {"agree": 2, "disagree": 0, "too_close_to_tell": 1}, "mean_difference": 16.7, "mean_absolute_difference_as_percent_of_the_mean_size": 2.6, "mean_absolute_difference_in_changes_between_members_as_percent_of_their_mean_size": 25.0}, "optB88-vdW against rev-vdW-DF2": {"on_each_member's_sign": {"agree": 3, "disagree": 0}, "on_each_pair's_order": {"agree": 2, "disagree": 0, "too_close_to_tell": 1}, "mean_difference": 0.0, "mean_absolute_difference_as_percent_of_the_mean_size": 0.0, "mean_absolute_difference_in_changes_between_members_as_percent_of_their_mean_size": 0.0}}}, {"quantity": "the width of the film's window of self-limited growth up to 400 °C, in K (25 for each temperature in it)", "methods_and_checks": ["Our own mean-field simulations of thermal ALD on one face of the film, every 25 °C from 50 to 650 °C, with rate constants from plane-wave DFT: rev-vdW-DF2's structures and vibrations, and each functional's single points. Doses are 10 Pa of the precursor for 2 s and 100 Pa of each co-reactant for 10 s. optB88-vdW is close kin to rev-vdW-DF2, and RPBE has no dispersion, which can give a molecule a false barrier to landing. The model has only the film's own surface and buries free carbon only where a quantity says so, so it can miss the decomposition that ends a real window. It assumes that by-products never return, so that an uphill cycle can run, that a dose of Si or B limits itself, and that just one layer of a compound film can react in a cycle, and mixes freely. It also assumes that H and a co-reactant's own species don't crowd the precursor's, though in DFT's layers they do. Many windows rest on that, so a note gives rev-vdW-DF2's value with shared crowding where it differs. Each cycle has its own list of steps, whose choice can change a carbon-bearing precursor's growth hundreds of times, and decide whether there is any. A full layer can jam, since a step's products need their whole size in it, which can give a false lack of growth. Growth can be very sensitive to those sizes: making one residue 7% smaller cut one cycle's a hundredfold, and giving fragments that differ only in H their own sizes, in place of one, moved some onsets by over 200 K, in several functionals alike. Growth counts as the film's where it's near its composition, the precursor doesn't go on depositing with its residues, and no one foreign solid stays favoured, with over one atom a nm² of its foreign elements on the face, through all the doses (in unlimited growth, the precursor's) of the last cycle, or of most of the last ones where they swing. One usually is after some dose, so a real film may be impure. Growth doesn't count as self-limited where a longer dose of the precursor, or of a co-reactant with Al or Zn, was found to raise the deposit steeply, to several layers. All four functionals put every checked deposition from a halide, a carbonyl or RuO4 too far uphill, by about half of its enthalpy's mean size, so a lack of growth, or etching, may be false even where they agree. This model missed our pass mark against published processes (70% of each outcome right, and temperatures within 50 K, better than guessing their median and 75% in order). So did an earlier version, whose cases guided its changes. It ran at its own doses, on flat faces, and is fitted to no case, but wasn't built blind to any. Growth counted, self-limited or not, at any temperature that the paper tried, unless one foreign solid stayed favoured. The figures are rev-vdW-DF2's. Its new cases are too few for a pass. Of 6 processes that grew the metal, it grew it in 3, but all of those are just old cases with one more dose. In 6 that grew an oxide or a nitride, it grew no metal, but nothing else either. For 7 precursors, its temperatures of decomposition were a mean 219 K from the published ones (42% of the absolute temperature; +162 K with its sign), or 120 K (23%; +40 K) if their carbon can become graphite, against 85 K for guessing their median. Many of the published ones are only upper bounds, and one is disputed. On the old cases, which are no test of the changes, it grew the metal in 19 of the 24 that did (RPBE in 4, and rev-vdW-DF2 in 2 if every adsorbate crowds every other), and wrongly in 3 of the 11 that didn't. It was off by 78 K (16%; +58 K) in 18 lowest reported temperatures of growth, against 47 K for guessing, and by 267 K (50%; +255 K) in 8 of decomposition, or 126 K (24%; +37 K) with graphite, against 86 K. Temperatures outside 50 to 650 °C count as those ends, and without graphite 9 of the 15 precursors didn't decompose below 650 °C. Most of the processes that grew the metal burn the ligands of Ru, Rh or Ir, and none confirms the model's growth from a chloride, or of a silicide or an aluminide. The model also missed our pass mark on published processes for Co, Cu, Ni, Pt, W and four nitrides, with no silicide or aluminide among them. They were listed beforehand, but the model was then changed after runs on closely related cycles, and a few weren't calculated. In rev-vdW-DF2 it grew the metal in 13 of 15 that did (7 if every adsorbate crowds every other, and 4 in RPBE), though two of those were only a Cu precursor's own decomposition. The count stayed at 13 until more of nitrogen's steps were added, which made it 14, but that came after these results had been seen, so the gain is no test. It grew the metal in just 2 of 12 more that had been set aside as poorer tests. It grew a conducting nitride in 2 of 10 that did, and only from 450 °C. Of 28 that gave an oxide, another nitride or nothing, it wrongly grew the conductor in 11 (4 with that crowding), and nothing in 14. With O₂ or O₃ as the only co-reactant, all 12 processes of Co, Cu, Ni and W really gave oxides, but it gave the metal in 7. It was off by a mean 122 K (23% of the absolute temperature; +89 K with its sign) in 11 lowest reported temperatures of growth, most of all on the nitrides, against 79 K for guessing their median. In 11 temperatures of decomposition, many only bounds and none on Cu or Ni, it was off by 264 K (51%; +264 K), or 135 K (26%; +84 K) with graphite, against 66 K. Those figures count as 650 °C the 2 that didn't grow below that, and the 7 that didn't decompose (1 with graphite)."], "members": [{"member": "Mo((CH3)3CN)2(N(CH3)2)2", "note": "In the model all sites are alike, and each fragment and top has the best place that was found, so on this face every site can act as the step's edge, and the terraces have no paths of their own. The precursor's carbon has no sink in the model's main runs, so any that stays shuts the face, and limits the growth by assumption. A lack of deposition by the precursor alone, or a window's upper end, is therefore no sign that it's stable. In the other limit, if its carbon can also become graphite with no barrier, which may be too easy, the precursor alone first goes on depositing at 325 °C in rev-vdW-DF2. Only bare C atoms and chains become graphite, so any other fragments can jam the face, and delay that by over 100 K. Near or below the simulated amounts of C*, DFT's layers rebuild the face or react, so their saturation is unsure, and a real face may go on reacting.", "rev-vdW-DF2": 0.0, "r²SCAN+rVV10": 0.0, "optB88-vdW": 0.0, "RPBE": 0.0}, {"member": "Mo(N(CH3)2)4", "note": "In the model all sites are alike, and each fragment and top has the best place that was found, so on this face every site can act as the step's edge, and the terraces have no paths of their own. The precursor's carbon has no sink in the model's main runs, so any that stays shuts the face, and limits the growth by assumption. A lack of deposition by the precursor alone, or a window's upper end, is therefore no sign that it's stable. In the other limit, if its carbon can also become graphite with no barrier, which may be too easy, the precursor alone first goes on depositing at 300 °C in rev-vdW-DF2. Only bare C atoms and chains become graphite, so any other fragments can jam the face, and delay that by over 100 K. Near or below the simulated amounts of C*, DFT's layers rebuild the face or react, so their saturation is unsure, and a real face may go on reacting.", "rev-vdW-DF2": 0.0, "r²SCAN+rVV10": 0.0, "optB88-vdW": 0.0, "RPBE": 0.0}, {"member": "MoCl4", "note": "With shared crowding, 75 K. The model keeps such atoms on top, for another dose to remove, so a real film may be less pure, or that solid. In the model all sites are alike, and each fragment and top has the best place that was found, so on this face every site can act as the step's edge, and the terraces have no paths of their own. That rate is an upper bound, and the pressure can be several powers of ten off, so any etching, onset or end of growth there is unsure.", "rev-vdW-DF2": 125.0, "r²SCAN+rVV10": 0.0, "optB88-vdW": 175.0, "RPBE": 150.0}, {"member": "MoCl5", "note": "With shared crowding, 125 K. At 300 °C rev-vdW-DF2 favours solid MoCl2 after MoCl5, by 0.43 eV an atom; and MoSi2 after SiH4, by 1.07 eV an atom. The model keeps such atoms on top, for another dose to remove, so a real film may be less pure, or that solid. In the model all sites are alike, and each fragment and top has the best place that was found, so on this face every site can act as the step's edge, and the terraces have no paths of their own. MoCl4 leaves as fast as its vapour pressure in the model allows at 75 °C in optB88-vdW. That rate is an upper bound, and the pressure can be several powers of ten off, so any etching, onset or end of growth there is unsure.", "rev-vdW-DF2": 225.0, "r²SCAN+rVV10": 175.0, "optB88-vdW": 225.0, "RPBE": 225.0}, {"member": "MoF6", "note": "With shared crowding, 0 K. At 225 °C rev-vdW-DF2 favours solid MoF3 after MoF6, by 0.09 eV an atom; and MoSi2 after SiH4, by 1.07 eV an atom. The model keeps such atoms on top, for another dose to remove, so a real film may be less pure, or that solid. In the model all sites are alike, and each fragment and top has the best place that was found, so on this face every site can act as the step's edge, and the terraces have no paths of their own. MoF4 or MoF5 leaves as fast as its vapour pressure in the model allows at 50 to 75 and 200 °C in r²SCAN+rVV10; 50 °C in optB88-vdW. That rate is an upper bound, and the pressure can be several powers of ten off, so any etching, onset or end of growth there is unsure. Up to 400 °C the film is etched as MoF4 in only some functionals (400 °C in RPBE), so that may be their error.", "rev-vdW-DF2": 375.0, "optB88-vdW": 375.0, "RPBE": 300.0}, {"member": "MoO2(acac)2", "note": "In the model all sites are alike, and each fragment and top has the best place that was found, so on this face every site can act as the step's edge, and the terraces have no paths of their own. As the precursor lands, a ligand already lets go of much of its hold on the metal, so its binding includes that, and its first barriers aren't those of the whole molecule. Whether a search finds such a form is partly chance, and can make similar precursors' binding differ by over 2 eV. The precursor's carbon has no sink in the model's main runs, so any that stays shuts the face, and limits the growth by assumption. A lack of deposition by the precursor alone, or a window's upper end, is therefore no sign that it's stable. In the other limit, if its carbon can also become graphite with no barrier, which may be too easy, the precursor alone first goes on depositing at 500 °C in rev-vdW-DF2. Only bare C atoms and chains become graphite, so any other fragments can jam the face, and delay that by over 100 K. Near or below the simulated amounts of C*, DFT's layers rebuild the face or react, so their saturation is unsure, and a real face may go on reacting.", "rev-vdW-DF2": 0.0, "r²SCAN+rVV10": 0.0, "optB88-vdW": 0.0, "RPBE": 0.0}, {"member": "MoO2Br2", "note": "In the model all sites are alike, and each fragment and top has the best place that was found, so on this face every site can act as the step's edge, and the terraces have no paths of their own. MoO3 or SiO leaves as fast as its vapour pressure in the model allows at 550 to 650 °C in rev-vdW-DF2; 550 to 650 °C in optB88-vdW; 425 to 525 °C in RPBE. That rate is an upper bound, and the pressure can be several powers of ten off, so any etching, onset or end of growth there is unsure. In rev-vdW-DF2 at 100 °C the cycles leave over 1.5 units of adsorbed oxide on each nm². It's crowded by its footprint, a rough rule on which the growth can depend strongly. Near or below the simulated amounts of O*, DFT's layers rebuild the face or react, so their saturation is unsure, and a real face may go on reacting.", "rev-vdW-DF2": 0.0, "r²SCAN+rVV10": 0.0, "optB88-vdW": 0.0, "RPBE": 0.0}, {"member": "MoO2Cl2", "note": "In the model all sites are alike, and each fragment and top has the best place that was found, so on this face every site can act as the step's edge, and the terraces have no paths of their own. MoO3 or SiO leaves as fast as its vapour pressure in the model allows at 550 to 650 °C in rev-vdW-DF2; 550 to 650 °C in optB88-vdW; 425 to 525 °C in RPBE. That rate is an upper bound, and the pressure can be several powers of ten off, so any etching, onset or end of growth there is unsure. In rev-vdW-DF2 at 50 to 75 and 175 to 225 °C the cycles leave over 1.5 units of adsorbed oxide on each nm². It's crowded by its footprint, a rough rule on which the growth can depend strongly. Near or below the simulated amounts of O*, DFT's layers rebuild the face or react, so their saturation is unsure, and a real face may go on reacting.", "rev-vdW-DF2": 0.0, "r²SCAN+rVV10": 0.0, "optB88-vdW": 0.0, "RPBE": 0.0}, {"member": "MoO2I2", "note": "In the model all sites are alike, and each fragment and top has the best place that was found, so on this face every site can act as the step's edge, and the terraces have no paths of their own. MoO3 or SiO leaves as fast as its vapour pressure in the model allows at 550 to 650 °C in rev-vdW-DF2; 550 to 650 °C in optB88-vdW; 425 to 525 °C in RPBE. That rate is an upper bound, and the pressure can be several powers of ten off, so any etching, onset or end of growth there is unsure. In rev-vdW-DF2 MoO2I2's dose is over 10,000 times its vapour pressure at 50 to 75 °C, so it would probably just condense there. The model doesn't let it, so any growth there may be false. Near or below the simulated amounts of O*, DFT's layers rebuild the face or react, so their saturation is unsure, and a real face may go on reacting.", "rev-vdW-DF2": 0.0, "r²SCAN+rVV10": 0.0, "optB88-vdW": 0.0, "RPBE": 0.0}, {"member": "MoOCl4", "note": "In the model all sites are alike, and each fragment and top has the best place that was found, so on this face every site can act as the step's edge, and the terraces have no paths of their own. MoO3 or MoOCl3 or SiO leaves as fast as its vapour pressure in the model allows at 550 to 650 °C in rev-vdW-DF2; 50 and 550 to 650 °C in optB88-vdW; 300 and 425 to 500 °C in RPBE. That rate is an upper bound, and the pressure can be several powers of ten off, so any etching, onset or end of growth there is unsure. At 275 to 300 °C in RPBE the cycles don't settle, but swing, and their mean is given. Such swings need the model's uniform layer, and may not be real. Up to 400 °C the film is etched as MoOCl3 in only some functionals (50 to 150 and 325 to 400 °C in RPBE), so that may be their error. Near or below the simulated amounts of O*, DFT's layers rebuild the face or react, so their saturation is unsure, and a real face may go on reacting.", "rev-vdW-DF2": 0.0, "r²SCAN+rVV10": 0.0, "optB88-vdW": 0.0, "RPBE": 0.0}]}]}